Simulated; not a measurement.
{"series": "Solutes and the host's own atoms diffusing along the Σ9 (221)[1-10] symmetric tilt boundary of Ir (fcc)", "what_changes": "the moving element", "about": "These values are gathered from the members' own records, and the series may have further members that aren't given here. A pair of members is compared in the methods that have both. The methods disagree on it if two put it in opposite orders, each by more than any stated margin, and it's otherwise too close to tell if one is within that margin. Signs are counted likewise. A percentage is null where the mean size is within the margin. Agreement between methods doesn't show that they're right.", "quantities": [{"quantity": "activation energy in the easiest direction, in eV", "methods_and_checks": [{"for": ["H", "B", "C", "N", "O", "F", "Mg", "Al", "Si", "P", "S", "Cl", "Ti", "Cu", "Zn", "Mo", "Ru", "Sn", "Ta", "W", "Re", "Ir's own atoms", "Th"], "about": "r²SCAN forms and saddles in the DFT code, from a learned potential's search, with the other methods as single points on those structures, scaled to their own lattices. They're at 0 K, with one defect in a small periodic cell. Each activation energy counts from the lowest state in its own cell, so a boundary that binds the mover can have a higher one than the crystal and still carry more. H, B, C, N and O were made to travel only as interstitials. This sort missed its lab check, of activation energies in metals. Differences between guests in one metal were off by 0.41 eV, or 148% of their measured size. Differences between metals' self-diffusion were off by 0.50 eV, or 54% of their measured size. Most guests' measurements are of the triple product, which includes segregation, and were compared with the route's top over the guest in the perfect crystal. The median of three of our higher-energy boundaries stood for a polycrystal. Each was taken in its easiest direction, though a real polycrystal needs the harder ones too."}, {"for": ["Mn", "Co"], "about": "r²SCAN forms and saddles in the DFT code, from a learned potential's search, with the other methods as single points on those structures, scaled to their own lattices. They're at 0 K, with one defect in a small periodic cell. Each activation energy counts from the lowest state in its own cell, so a boundary that binds the mover can have a higher one than the crystal and still carry more. H, B, C, N and O were made to travel only as interstitials. This sort missed its lab check, of activation energies in metals. Differences between guests in one metal were off by 0.41 eV, or 148% of their measured size. Differences between metals' self-diffusion were off by 0.50 eV, or 54% of their measured size. Most guests' measurements are of the triple product, which includes segregation, and were compared with the route's top over the guest in the perfect crystal. The median of three of our higher-energy boundaries stood for a polycrystal. Each was taken in its easiest direction, though a real polycrystal needs the harder ones too."}], "members": [{"member": "H", "r²SCAN": 0.2, "PBEsol": 0.18, "RPBE": 0.17}, {"member": "B", "r²SCAN": 0.31, "PBEsol": 0.36, "RPBE": 0.28}, {"member": "C", "r²SCAN": 0.63, "PBEsol": 0.61, "RPBE": 0.58}, {"member": "N", "r²SCAN": 0.69, "PBEsol": 0.66, "RPBE": 0.61}, {"member": "O", "r²SCAN": 0.39, "PBEsol": 0.2, "RPBE": 0.41}, {"member": "F", "r²SCAN": 1.39, "PBEsol": 1.18, "RPBE": 1.31}, {"member": "Mg", "r²SCAN": 2.78, "PBEsol": 2.87, "RPBE": 2.51}, {"member": "Al", "r²SCAN": 2.23, "PBEsol": 2.29, "RPBE": 2.08}, {"member": "Si", "r²SCAN": 0.98, "PBEsol": 1.01, "RPBE": 0.88}, {"member": "P", "r²SCAN": 0.83, "PBEsol": 0.86, "RPBE": 0.74}, {"member": "S", "r²SCAN": 0.95, "PBEsol": 0.85, "RPBE": 0.88}, {"member": "Cl", "r²SCAN": 2.3, "PBEsol": 2.15, "RPBE": 2.15}, {"member": "Ti", "r²SCAN": 3.03, "PBEsol": 3.19, "RPBE": 2.76}, {"member": "Mn", "r²SCAN": 2.86, "PBEsol": 2.76, "RPBE": 2.59}, {"member": "Co", "r²SCAN": 2.49, "PBEsol": 2.48, "RPBE": 2.31}, {"member": "Cu", "r²SCAN": 2.4, "PBEsol": 2.44, "RPBE": 2.33}, {"member": "Zn", "r²SCAN": 2.47, "PBEsol": 2.54, "RPBE": 2.4}, {"member": "Mo", "r²SCAN": 3.18, "PBEsol": 3.38, "RPBE": 2.98}, {"member": "Ru", "r²SCAN": 2.99, "PBEsol": 3.17, "RPBE": 2.75}, {"member": "Sn", "r²SCAN": 2.64, "PBEsol": 2.83, "RPBE": 2.43}, {"member": "Ta", "r²SCAN": 3.02, "PBEsol": 3.12, "RPBE": 2.78}, {"member": "W", "r²SCAN": 3.42, "PBEsol": 3.55, "RPBE": 3.19}, {"member": "Re", "r²SCAN": 3.48, "PBEsol": 3.63, "RPBE": 3.24}, {"member": "Ir's own atoms", "r²SCAN": 2.78, "PBEsol": 3.02, "RPBE": 2.57}, {"member": "Th", "r²SCAN": 3.29, "PBEsol": 3.45, "RPBE": 3.03}], "agreement": {"margin": 0.05, "PBEsol against r²SCAN": {"on_each_member's_sign": {"agree": 25, "disagree": 0}, "on_each_pair's_order": {"agree": 284, "disagree": 5, "too_close_to_tell": 11}, "mean_difference": 0.042, "mean_absolute_difference_as_percent_of_the_mean_size": 5.2, "mean_absolute_difference_in_changes_between_members_as_percent_of_their_mean_size": 11.4}, "RPBE against r²SCAN": {"on_each_member's_sign": {"agree": 25, "disagree": 0}, "on_each_pair's_order": {"agree": 288, "disagree": 0, "too_close_to_tell": 12}, "mean_difference": -0.151, "mean_absolute_difference_as_percent_of_the_mean_size": 7.4, "mean_absolute_difference_in_changes_between_members_as_percent_of_their_mean_size": 8.4}}}, {"quantity": "segregation energy of the lowest state, in eV (negative where it's bound)", "methods_and_checks": [{"for": ["H", "B", "C", "N", "O", "F", "Mg", "Al", "Si", "P", "S", "Cl", "Ti", "Cu", "Zn", "Mo", "Ru", "Sn", "Ta", "W", "Re", "Th"], "about": "r²SCAN forms and saddles in the DFT code, from a learned potential's search, with the other methods as single points on those structures, scaled to their own lattices. They're at 0 K, with one defect in a small periodic cell. Each activation energy counts from the lowest state in its own cell, so a boundary that binds the mover can have a higher one than the crystal and still carry more. H, B, C, N and O were made to travel only as interstitials. This sort missed its lab check, of activation energies in metals. Differences between guests in one metal were off by 0.41 eV, or 148% of their measured size. Differences between metals' self-diffusion were off by 0.50 eV, or 54% of their measured size. Most guests' measurements are of the triple product, which includes segregation, and were compared with the route's top over the guest in the perfect crystal. The median of three of our higher-energy boundaries stood for a polycrystal. Each was taken in its easiest direction, though a real polycrystal needs the harder ones too."}, {"for": ["Mn", "Co"], "about": "r²SCAN forms and saddles in the DFT code, from a learned potential's search, with the other methods as single points on those structures, scaled to their own lattices. They're at 0 K, with one defect in a small periodic cell. Each activation energy counts from the lowest state in its own cell, so a boundary that binds the mover can have a higher one than the crystal and still carry more. H, B, C, N and O were made to travel only as interstitials. This sort missed its lab check, of activation energies in metals. Differences between guests in one metal were off by 0.41 eV, or 148% of their measured size. Differences between metals' self-diffusion were off by 0.50 eV, or 54% of their measured size. Most guests' measurements are of the triple product, which includes segregation, and were compared with the route's top over the guest in the perfect crystal. The median of three of our higher-energy boundaries stood for a polycrystal. Each was taken in its easiest direction, though a real polycrystal needs the harder ones too."}], "members": [{"member": "H", "r²SCAN": -0.87, "PBEsol": -0.82, "RPBE": -0.78}, {"member": "B", "r²SCAN": -1.74, "PBEsol": -1.9, "RPBE": -1.55}, {"member": "C", "r²SCAN": -1.74, "PBEsol": -1.71, "RPBE": -1.51}, {"member": "N", "r²SCAN": -1.14, "PBEsol": -1.39, "RPBE": -1.08}, {"member": "O", "r²SCAN": -0.85, "PBEsol": -0.99, "RPBE": -0.86}, {"member": "F", "r²SCAN": -1.78, "PBEsol": -1.74, "RPBE": -1.66}, {"member": "Mg", "r²SCAN": -0.23, "PBEsol": -0.2, "RPBE": -0.2}, {"member": "Al", "r²SCAN": -0.15, "PBEsol": -0.13, "RPBE": -0.13}, {"member": "Si", "r²SCAN": -0.7, "PBEsol": -0.59, "RPBE": -0.67}, {"member": "P", "r²SCAN": -2.12, "PBEsol": -2.01, "RPBE": -1.92}, {"member": "S", "r²SCAN": -1.55, "PBEsol": -1.48, "RPBE": -1.37}, {"member": "Cl", "r²SCAN": -1.66, "PBEsol": -1.8, "RPBE": -1.6}, {"member": "Ti", "r²SCAN": -0.23, "PBEsol": -0.21, "RPBE": -0.2}, {"member": "Mn", "r²SCAN": -0.14, "PBEsol": -0.07, "RPBE": -0.1}, {"member": "Co", "r²SCAN": -0.11, "PBEsol": -0.14, "RPBE": -0.11}, {"member": "Cu", "r²SCAN": -0.21, "PBEsol": -0.22, "RPBE": -0.2}, {"member": "Zn", "r²SCAN": -0.16, "PBEsol": -0.2, "RPBE": -0.18}, {"member": "Mo", "r²SCAN": -0.2, "PBEsol": -0.19, "RPBE": -0.18}, {"member": "Ru", "note": "For Ru in place of Ir, with one Ir vacancy, in the perfect crystal: the final single point at its highest point in any direction is magnetic, which lowers it by 0.11 eV in r²SCAN, and it wasn't relaxed in that state.", "r²SCAN": -0.06, "PBEsol": -0.05, "RPBE": -0.05}, {"member": "Sn", "r²SCAN": -0.61, "PBEsol": -0.68, "RPBE": -0.62}, {"member": "Ta", "r²SCAN": -0.26, "PBEsol": -0.26, "RPBE": -0.24}, {"member": "W", "r²SCAN": -0.2, "PBEsol": -0.2, "RPBE": -0.18}, {"member": "Re", "note": "For Re in place of Ir, with one Ir vacancy, in the perfect crystal: the final single point at its highest point in any direction is magnetic, which lowers it by 0.19 eV in r²SCAN and 0.07 eV in RPBE, and it wasn't relaxed in that state.", "r²SCAN": -0.14, "PBEsol": -0.14, "RPBE": -0.13}, {"member": "Th", "r²SCAN": -3.47, "PBEsol": -3.27, "RPBE": -3.1}], "agreement": {"margin": 0.05, "PBEsol against r²SCAN": {"on_each_member's_sign": {"agree": 23, "disagree": 0, "too_close_to_tell": 1}, "on_each_pair's_order": {"agree": 235, "disagree": 3, "too_close_to_tell": 38}, "mean_difference": -0.00292, "mean_absolute_difference_as_percent_of_the_mean_size": 7.9, "mean_absolute_difference_in_changes_between_members_as_percent_of_their_mean_size": 11.4}, "RPBE against r²SCAN": {"on_each_member's_sign": {"agree": 23, "disagree": 0, "too_close_to_tell": 1}, "on_each_pair's_order": {"agree": 235, "disagree": 1, "too_close_to_tell": 40}, "mean_difference": 0.0708, "mean_absolute_difference_as_percent_of_the_mean_size": 8.8, "mean_absolute_difference_in_changes_between_members_as_percent_of_their_mean_size": 10.5}}}, {"quantity": "activation energy in the easiest direction less the perfect crystal's, in eV", "methods_and_checks": [{"for": ["H", "B", "C", "N", "O", "F", "Mg", "Al", "Si", "P", "S", "Cl", "Ti", "Cu", "Zn", "Mo", "Ru", "Sn", "Ta", "W", "Re", "Ir's own atoms", "Th"], "about": "r²SCAN forms and saddles in the DFT code, from a learned potential's search, with the other methods as single points on those structures, scaled to their own lattices. They're at 0 K, with one defect in a small periodic cell. Each activation energy counts from the lowest state in its own cell, so a boundary that binds the mover can have a higher one than the crystal and still carry more. H, B, C, N and O were made to travel only as interstitials. This sort missed its lab check, of activation energies in metals. Differences between guests in one metal were off by 0.41 eV, or 148% of their measured size. Differences between metals' self-diffusion were off by 0.50 eV, or 54% of their measured size. Most guests' measurements are of the triple product, which includes segregation, and were compared with the route's top over the guest in the perfect crystal. The median of three of our higher-energy boundaries stood for a polycrystal. Each was taken in its easiest direction, though a real polycrystal needs the harder ones too."}, {"for": ["Mn", "Co"], "about": "r²SCAN forms and saddles in the DFT code, from a learned potential's search, with the other methods as single points on those structures, scaled to their own lattices. They're at 0 K, with one defect in a small periodic cell. Each activation energy counts from the lowest state in its own cell, so a boundary that binds the mover can have a higher one than the crystal and still carry more. H, B, C, N and O were made to travel only as interstitials. This sort missed its lab check, of activation energies in metals. Differences between guests in one metal were off by 0.41 eV, or 148% of their measured size. Differences between metals' self-diffusion were off by 0.50 eV, or 54% of their measured size. Most guests' measurements are of the triple product, which includes segregation, and were compared with the route's top over the guest in the perfect crystal. The median of three of our higher-energy boundaries stood for a polycrystal. Each was taken in its easiest direction, though a real polycrystal needs the harder ones too."}], "members": [{"member": "H", "r²SCAN": -0.11, "PBEsol": -0.25, "RPBE": -0.14}, {"member": "B", "r²SCAN": -2.09, "PBEsol": -2.14, "RPBE": -1.98}, {"member": "C", "r²SCAN": -0.92, "PBEsol": -1.13, "RPBE": -0.9}, {"member": "N", "r²SCAN": -1.57, "PBEsol": -1.44, "RPBE": -1.4}, {"member": "O", "r²SCAN": -2.47, "PBEsol": -2.45, "RPBE": -2.22}, {"member": "F", "r²SCAN": -1.55, "PBEsol": -2.09, "RPBE": -1.49}, {"member": "Mg", "r²SCAN": -1.47, "PBEsol": -1.72, "RPBE": -1.46}, {"member": "Al", "r²SCAN": -1.87, "PBEsol": -2.16, "RPBE": -1.77}, {"member": "Si", "r²SCAN": -2.24, "PBEsol": -2.59, "RPBE": -2.1}, {"member": "P", "r²SCAN": -1.3, "PBEsol": -1.73, "RPBE": -1.31}, {"member": "S", "r²SCAN": -1.76, "PBEsol": -2.17, "RPBE": -1.75}, {"member": "Cl", "r²SCAN": -0.89, "PBEsol": -1.32, "RPBE": -0.83}, {"member": "Ti", "r²SCAN": -1.4, "PBEsol": -1.61, "RPBE": -1.39}, {"member": "Mn", "r²SCAN": -1.42, "PBEsol": -1.79, "RPBE": -1.4}, {"member": "Co", "r²SCAN": -1.58, "PBEsol": -1.88, "RPBE": -1.5}, {"member": "Cu", "r²SCAN": -1.61, "PBEsol": -1.92, "RPBE": -1.48}, {"member": "Zn", "r²SCAN": -1.63, "PBEsol": -1.9, "RPBE": -1.47}, {"member": "Mo", "r²SCAN": -1.45, "PBEsol": -1.58, "RPBE": -1.39}, {"member": "Ru", "note": "For Ru in place of Ir, with one Ir vacancy, in the perfect crystal: the final single point at its highest point in any direction is magnetic, which lowers it by 0.11 eV in r²SCAN, and it wasn't relaxed in that state.", "r²SCAN": -1.43, "PBEsol": -1.73, "RPBE": -1.51}, {"member": "Sn", "r²SCAN": -1.24, "PBEsol": -1.38, "RPBE": -1.19}, {"member": "Ta", "r²SCAN": -1.36, "PBEsol": -1.61, "RPBE": -1.33}, {"member": "W", "r²SCAN": -1.45, "PBEsol": -1.61, "RPBE": -1.39}, {"member": "Re", "note": "For Re in place of Ir, with one Ir vacancy, in the perfect crystal: the final single point at its highest point in any direction is magnetic, which lowers it by 0.19 eV in r²SCAN and 0.07 eV in RPBE, and it wasn't relaxed in that state.", "r²SCAN": -1.51, "PBEsol": -1.82, "RPBE": -1.54}, {"member": "Ir's own atoms", "r²SCAN": -1.55, "PBEsol": -1.69, "RPBE": -1.5}, {"member": "Th", "r²SCAN": 0.29, "PBEsol": 0.07, "RPBE": 0.17}], "agreement": {"margin": 0.05, "PBEsol against r²SCAN": {"on_each_member's_sign": {"agree": 25, "disagree": 0}, "on_each_pair's_order": {"agree": 242, "disagree": 17, "too_close_to_tell": 41}, "mean_difference": -0.242, "mean_absolute_difference_as_percent_of_the_mean_size": 17.6, "mean_absolute_difference_in_changes_between_members_as_percent_of_their_mean_size": 28.9}, "RPBE against r²SCAN": {"on_each_member's_sign": {"agree": 25, "disagree": 0}, "on_each_pair's_order": {"agree": 244, "disagree": 5, "too_close_to_tell": 51}, "mean_difference": 0.0524, "mean_absolute_difference_as_percent_of_the_mean_size": 5.1, "mean_absolute_difference_in_changes_between_members_as_percent_of_their_mean_size": 15.7}}}, {"quantity": "activation energy of that mover's dilute flux in the easiest direction less the perfect crystal's, in eV (with the segregation energy counted)", "methods_and_checks": [{"for": ["H", "B", "C", "N", "O", "F", "Mg", "Al", "Si", "P", "S", "Cl", "Ti", "Cu", "Zn", "Mo", "Ru", "Sn", "Ta", "W", "Re", "Th"], "about": "r²SCAN forms and saddles in the DFT code, from a learned potential's search, with the other methods as single points on those structures, scaled to their own lattices. They're at 0 K, with one defect in a small periodic cell. Each activation energy counts from the lowest state in its own cell, so a boundary that binds the mover can have a higher one than the crystal and still carry more. H, B, C, N and O were made to travel only as interstitials. This sort missed its lab check, of activation energies in metals. Differences between guests in one metal were off by 0.41 eV, or 148% of their measured size. Differences between metals' self-diffusion were off by 0.50 eV, or 54% of their measured size. Most guests' measurements are of the triple product, which includes segregation, and were compared with the route's top over the guest in the perfect crystal. The median of three of our higher-energy boundaries stood for a polycrystal. Each was taken in its easiest direction, though a real polycrystal needs the harder ones too."}, {"for": ["Mn", "Co"], "about": "r²SCAN forms and saddles in the DFT code, from a learned potential's search, with the other methods as single points on those structures, scaled to their own lattices. They're at 0 K, with one defect in a small periodic cell. Each activation energy counts from the lowest state in its own cell, so a boundary that binds the mover can have a higher one than the crystal and still carry more. H, B, C, N and O were made to travel only as interstitials. This sort missed its lab check, of activation energies in metals. Differences between guests in one metal were off by 0.41 eV, or 148% of their measured size. Differences between metals' self-diffusion were off by 0.50 eV, or 54% of their measured size. Most guests' measurements are of the triple product, which includes segregation, and were compared with the route's top over the guest in the perfect crystal. The median of three of our higher-energy boundaries stood for a polycrystal. Each was taken in its easiest direction, though a real polycrystal needs the harder ones too."}], "members": [{"member": "H", "r²SCAN": -0.98, "PBEsol": -1.07, "RPBE": -0.92}, {"member": "B", "r²SCAN": -3.83, "PBEsol": -4.04, "RPBE": -3.54}, {"member": "C", "r²SCAN": -2.66, "PBEsol": -2.84, "RPBE": -2.42}, {"member": "N", "r²SCAN": -2.71, "PBEsol": -2.83, "RPBE": -2.47}, {"member": "O", "r²SCAN": -3.32, "PBEsol": -3.44, "RPBE": -3.08}, {"member": "F", "r²SCAN": -3.33, "PBEsol": -3.83, "RPBE": -3.15}, {"member": "Mg", "r²SCAN": -1.71, "PBEsol": -1.92, "RPBE": -1.66}, {"member": "Al", "r²SCAN": -2.02, "PBEsol": -2.29, "RPBE": -1.9}, {"member": "Si", "r²SCAN": -2.94, "PBEsol": -3.18, "RPBE": -2.77}, {"member": "P", "r²SCAN": -3.41, "PBEsol": -3.74, "RPBE": -3.23}, {"member": "S", "r²SCAN": -3.32, "PBEsol": -3.65, "RPBE": -3.12}, {"member": "Cl", "r²SCAN": -2.55, "PBEsol": -3.11, "RPBE": -2.43}, {"member": "Ti", "r²SCAN": -1.63, "PBEsol": -1.82, "RPBE": -1.6}, {"member": "Mn", "r²SCAN": -1.56, "PBEsol": -1.86, "RPBE": -1.49}, {"member": "Co", "r²SCAN": -1.69, "PBEsol": -2.02, "RPBE": -1.61}, {"member": "Cu", "r²SCAN": -1.82, "PBEsol": -2.14, "RPBE": -1.69}, {"member": "Zn", "r²SCAN": -1.79, "PBEsol": -2.1, "RPBE": -1.65}, {"member": "Mo", "r²SCAN": -1.65, "PBEsol": -1.77, "RPBE": -1.57}, {"member": "Ru", "note": "For Ru in place of Ir, with one Ir vacancy, in the perfect crystal: the final single point at its highest point in any direction is magnetic, which lowers it by 0.11 eV in r²SCAN, and it wasn't relaxed in that state.", "r²SCAN": -1.48, "PBEsol": -1.78, "RPBE": -1.55}, {"member": "Sn", "r²SCAN": -1.85, "PBEsol": -2.06, "RPBE": -1.81}, {"member": "Ta", "r²SCAN": -1.63, "PBEsol": -1.87, "RPBE": -1.57}, {"member": "W", "r²SCAN": -1.65, "PBEsol": -1.81, "RPBE": -1.58}, {"member": "Re", "note": "For Re in place of Ir, with one Ir vacancy, in the perfect crystal: the final single point at its highest point in any direction is magnetic, which lowers it by 0.19 eV in r²SCAN and 0.07 eV in RPBE, and it wasn't relaxed in that state.", "r²SCAN": -1.64, "PBEsol": -1.96, "RPBE": -1.67}, {"member": "Th", "r²SCAN": -3.18, "PBEsol": -3.2, "RPBE": -2.93}], "agreement": {"margin": 0.05, "PBEsol against r²SCAN": {"on_each_member's_sign": {"agree": 24, "disagree": 0}, "on_each_pair's_order": {"agree": 241, "disagree": 4, "too_close_to_tell": 31}, "mean_difference": -0.249, "mean_absolute_difference_as_percent_of_the_mean_size": 11.0, "mean_absolute_difference_in_changes_between_members_as_percent_of_their_mean_size": 15.1}, "RPBE against r²SCAN": {"on_each_member's_sign": {"agree": 24, "disagree": 0}, "on_each_pair's_order": {"agree": 240, "disagree": 1, "too_close_to_tell": 35}, "mean_difference": 0.122, "mean_absolute_difference_as_percent_of_the_mean_size": 5.8, "mean_absolute_difference_in_changes_between_members_as_percent_of_their_mean_size": 11.9}}}]}